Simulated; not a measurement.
{"formula": "MgHf2P3", "space_group": "P-3m1", "property": "Bader charges", "method": {"name": "r²SCAN, with Bader's analysis of the density", "program": "our DFT code", "known_error": "In our tests on over 100 crystals, our DFT code's and VASP's mean charges of an element differed by 0.01 e in the median, and by about 0.3 e at most, in perchlorates, where our DFT code's match a calculation with all the electrons."}, "notes": ["A Bader charge is not an oxidation state: in a salt it's usually smaller, and in an alloy it also counts how the atoms share the space.", "Our own script averages the atoms' charges, and gives any maximum of the density on a bond between two like atoms of a non-metal or metalloid to those atoms.", "Electrons between the atoms, as in an electride, count as an atom's unless the density has a maximum there.", "The values leave out spin–orbit coupling."], "structure": {"cell": {"a": 3.704, "c": 9.274}, "sites": [["Mg", "1a", 0, 0, 0], ["Hf", "2d", "1/3", "2/3", 0.337], ["P", "1b", 0, 0, 0.5], ["P", "2d", "1/3", "2/3", 0.8265]], "relaxed_in": "r²SCAN", "starting_structure": "a guess, made by putting other elements into another crystal's structure, and relaxing or resizing it with learned potentials"}, "values": {"mean_charges_e": {"Mg": 1.68, "Hf": 1.88, "P": -1.81}, "mean_basin_volumes_Å3": {"Mg": 5.8, "Hf": 13.1, "P": 26.0}}, "ground_state": {"method": "r²SCAN", "program": "our DFT code", "energy_above_hull_meV_per_atom": 4, "magnetic_order": "none"}, "run_times": {"this_property": ["Our DFT code, r²SCAN single point with Bader charges (6 atoms, 882 k-points): 15 s on 4 vCPUs (AMD EPYC)."]}}